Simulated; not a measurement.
{"formula": "Cm2SiO4(CO3)", "space_group": "P-1", "property": "magnetic ordering temperature, exchange couplings and magnons", "method": {"name": "r²SCAN fit to collinear orders' energies, with a classical Monte Carlo", "program": "The DFT code and UppASD 6.0.2", "known_error": "Our tests had too few crystals with such spins to give its error."}, "notes": ["The couplings are from the energies of collinear orders, with the relaxed crystal held. 28 runs were made, in cells of up to 44 atoms. The k-meshes have 18 to 48 points.", "The Curie–Weiss temperature is much rougher than an ordering temperature, and can have the wrong sign where couplings compete.", "With the same couplings, quantum spins S would have mean-field and Curie–Weiss temperatures (S + 1)/S times as large as these classical ones.", "An element's sites are numbered as they come in the structure.", "The remaining notes are on the crystal's structure and ground state.", "Nearly all the compounds of Cm from which the hull is built are copies of like elements' compounds, so a missing competing phase is likelier than usual.", "The gap in r²SCAN is typically 20 to 30% too narrow, by our tests.", "With spin–orbit coupling a gap in r²SCAN is usually too narrow, so it needn't be nearer the real one than the gap without.", "r²SCAN can choose the wrong magnetic order, or give one to a crystal that really has none."], "values": {"neel_temperature_K": null}, "structure": {"cell": {"a": 6.616, "b": 6.666, "c": 6.86, "alpha": 94.15, "beta": 117.44, "gamma": 91.56}, "sites": [["Cm", "2i", 0.2195, 0.3591, 0.2944], ["Cm", "2i", 0.247, 0.0945, 0.7939], ["Si", "2i", 0.2487, 0.8499, 0.2703], ["C", "2i", 0.317, 0.5947, 0.7668], ["O", "2i", -0.0071, 0.2728, 0.9073], ["O", "2i", 0.174, 0.7249, 0.7528], ["O", "2i", 0.1661, 0.0213, 0.4012], ["O", "2i", 0.238, 0.4185, 0.6611], ["O", "2i", 0.4007, 0.6867, 0.4298], ["O", "2i", 0.3759, 0.9679, 0.1534], ["O", "2i", 0.4682, 0.3624, 0.1194]], "relaxed_in": "r²SCAN", "starting_structure": "a guess, made by putting other elements into another crystal's structure, with its cell estimated from like compounds, by learned potentials and a fit to DFT's volumes"}, "ground_state": {"method": "r²SCAN", "program": "dft", "energy_above_hull_meV_per_atom": 0, "magnetic_order": "antiferromagnetic"}, "notes_on_the_results": {"notes": ["Because of the f moments of Cm, none of the figures below is given as a value.", "They are fitted to E = −Σ J e·e over pairs of unit vectors, so a positive J favours parallel spins. There are 16 couplings, out to 6.0 Å, which take in those of longer bonds. Of the couplings, 4 are too small to tell from none, and taken as none. The fit misses the energies by 0.02 meV per spin, where those energies span 8.7 meV per spin. The spins are Cm1 7.0 and Cm2 7.0 μB, by the orders' net moments. Spin–orbit coupling is left out, and the functional describes the f moments of Cm badly, so what follows may be far from the truth.", "The chief couplings in meV, each with the first atom's number of such neighbours and how their spins lie: Cm2–Cm2 −4.19 (1 at 3.58 Å, opposed), −1.98 (1 at 3.93 Å, opposed); Cm1–Cm1 −2.64 (1 at 3.80 Å, opposed), −0.14 (1 at 4.34 Å, opposed), −0.05 (1 at 5.20 Å, opposed), −0.13 (1 at 5.77 Å, opposed); Cm1–Cm2 −1.86 (1 at 3.83 Å, opposed), −2.23 (1 at 3.90 Å, opposed), −0.46 (1 at 4.07 Å, parallel), +0.06 (1 at 4.93 Å, parallel), −0.08 (1 at 5.26 Å, parallel), −0.02 (1 at 5.87 Å, opposed).", "All of one atom's couplings add up to: Cm1 +6.60, Cm2 +9.80 meV. In such a sum each counts as positive where it favours this order. In the model, parallel spins lie 8.7 meV per spin above this order, with the structure held.", "In the model this order is stable against every small turn, so no spiral, canting or other order lies lower.", "In a classical Monte Carlo (UppASD) it orders at 17 K, against 33 K in mean field. The Curie–Weiss temperature is −35 K for these classical spins.", "Magnons, by UppASD's linear spin-wave theory without anisotropy: their band is 2.7 meV wide, and long waves travel at 1.0 km/s in the fastest direction and 0.42 in the slowest."]}, "run_times": {"this_property": ["r²SCAN single point, 28 runs (spin-polarised): from 23 s (22 atoms, 48 k-points) to 62 s (44 atoms, 18 k-points) on 16 vCPUs (Intel Xeon), summing to 18 min.", "UppASD, classical Heisenberg Monte Carlo temperature scan with the model's ground state and spin waves (4 spins and 18 couplings per cell, supercells of some thousands of spins): 18 s on 16 vCPUs (AMD EPYC).", "Together these used 5.0 vCPU-hours."]}}